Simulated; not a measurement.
{"formula": "TiNb2Pt", "space_group": "Ama2", "property": "plasma frequency and Fermi velocity", "method": {"name": "r²SCAN", "program": "Our DFT code and BoltzTraP2 26.3.1", "known_error": "In our tests on 28 metals, its plasma frequencies missed the measured ones by 13% in the median and were mostly too high, most of all in the magnets Fe and FeSn, at 1.7 and 2.6 times the measured."}, "notes": ["BoltzTraP2 interpolated the bands from 250 irreducible k-points. The sums over the Fermi surface are at 300 K, without spin–orbit coupling. The plasma frequency is Drude's, unscreened. All electrons are taken to have one mean free path λ, which isn't calculated. Correlations that make electrons heavier are left out."], "structure": {"cell": {"a": 5.137, "b": 7.245, "c": 7.22}, "sites": [["Ti", "4b", 0.25, 0.1242, 0], ["Nb", "4a", 0, 0, 0.3723], ["Nb", "4b", 0.25, 0.375, 0.2499], ["Pt", "4b", 0.25, 0.2538, 0.6242]], "relaxed_in": "r²SCAN", "starting_structure": "a guess, made by putting other elements into another crystal's structure, and relaxing or resizing it with learned potentials"}, "values": {"plasma_frequency_eV": 3.28, "rms_fermi_velocity_1e5_m_per_s": 3.45, "resistivity_times_mean_free_path_1e-16_ohm_m2": 16.7, "lowest_plasma_frequency_eV": 3.11, "highest_plasma_frequency_eV": 3.39, "resistivity_times_mean_free_path_along_best_axis_1e-16_ohm_m2": 15.5, "resistivity_times_mean_free_path_along_worst_axis_1e-16_ohm_m2": 19.3}, "ground_state": {"method": "r²SCAN", "program": "our DFT code", "energy_above_hull_meV_per_atom": 0, "magnetic_order": "none"}, "notes_on_the_results": {"notes": ["The plasma frequency is 3.39 eV along c, 3.33 along b and 3.11 along a, with a root mean square of 3.28. On their own k-mesh, these sums have 0.58 states per eV and atom at the Fermi level.", "The resistivity times λ is 15.5 × 10⁻¹⁶ Ω m² along c, 15.7 along b and 19.3 along a, with a harmonic mean of 16.7.", "The remaining notes are on the crystal's structure and ground state.", "An estimate puts this formula's other structure higher. It rests on a stored DFT result in VASP's r²SCAN+D4, shifted by a fit to the scale of our DFT code's r²SCAN. Only the shift depends on a structure that a learned potential relaxed."]}, "run_times": {"this_property": ["Our DFT code, r²SCAN single point with band energies (8 atoms, 320 k-points, bands at 111 k-points): 28 s on 4 vCPUs (AMD EPYC).", "Our DFT code, r²SCAN single point with band energies, 2 runs (8 atoms, 320 k-points): 14 s (bands at 250 k-points) and 17 s (bands at 320 k-points) on 16 vCPUs (AMD EPYC).", "BoltzTraP2, band interpolation and Boltzmann transport, 2 runs (8 atoms, 7 bands): 3 s (111 irreducible k-points) and 3 s (250 irreducible k-points) on 4 vCPUs (Intel Xeon).", "Together these used 11 vCPU-minutes."]}}